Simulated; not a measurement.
{"property": "binding of a point defect to a dislocation", "host": "Pt", "host_structure": "fcc", "dislocation": "1/2⟨110⟩ 60° dislocation", "burgers_vector": "1/2⟨110⟩, 2.77 Å long", "line": "⟨110⟩", "glide_plane": "{111}", "defect": "interstitial Cl", "series": ["Interstitials at the 1/2⟨110⟩ 60° dislocation in Pt, by defect", "Interstitial Cl at the dislocations of Pt, by dislocation", "Interstitial Cl at the 1/2⟨110⟩ 60° dislocation in fcc elements, by host"], "definition": "The defect's energy in the perfect crystal less that at its best place found at the core, each over the same cell without it, so that a positive value means attraction. The defect is defined by the atoms added and removed, and may take any shape.", "cell": "A periodic cell of 630 atoms, 8.3 Å long along the line, has two straight dislocations of opposite sign. Each lies 22 Å from the nearest other, and the cell was strained to cancel its mean normal stresses across the line, which leaves shear stresses of up to 0.9 GPa. Like dislocations repeat every 42 Å on a glide plane, which makes a split or spread core narrower than a lone one. One dislocation takes the defect.", "method": "Plane-wave PAW DFT in our DFT code, at 0 K, with no vibrations or spin–orbit coupling. Every run has a cutoff of 330 eV (the middle of its fade, and below the program's default for many elements), with our DFT code's larger frozen core for Pt, and Gaussian smearing of 0.25 eV. PBEsol relaxed the structures, at its own lattice. The values in r²SCAN and RPBE are single points on those, scaled to each one's own volume. Each supercell's energy follows our DFT code's search for lower electronic states, magnetic ones included. The reference is a perfect supercell of 243 atoms with the same length along the line. Forces are under 0.02 eV/Å, with the atoms over 11 Å across the line from the defect held, on a 1×1×2 k-mesh that is shifted by a quarter step. Half-shifted meshes of 2×2×8 and 3×3×8 in the two cells, run from the same moments with no new search, change PBEsol's binding by -0.06 eV, which is added to each method's value. They also decide between places within 0.08 eV.", "search": "At the core the learned potential PET-MAD made 72 relaxations, from unlike hollows and other places and from random leaps. DFT relaxed 3 structures: the lowest of those. The perfect crystal was searched likewise, with 2 in DFT.", "known_errors": "This kind of calculation narrowly missed its check against measurements. r²SCAN gave 9 of 13 bindings within a factor of 1.5 (median error 18%), while H in Al, N in Fe, O in Ta and Ag in Al were 36 to 70% too weak. Differences between like cases had 13 of 16 signs right, but a median error of 53%, where 50% was allowed. That covers only the hosts Al, Fe, Ni, Cu, Ag, Ta and W. In a test with embedded-atom potentials, this cell bound a vacancy 15% more strongly in Al and 26% more strongly in Cu than a cell over twice as wide. In 5 DFT repeats, a line at least half as long again changed the binding by 0.015 eV (3%) on average. In 11 random cases, a search twice as wide and from another seed changed none by over 0.03 eV (3%). On nine bindings in Al, Cu, Mo and W, eight of them in smaller cells, r²SCAN in VASP differed by 0.012 eV (2%) on average, and by at most 0.035 eV (9%). On 27 in Al, Nb and Ta it differed by 0.029 eV (4%) on average, and most for Fe, whose moments differed too: by 0.12 eV (14%) in Ta, and by 0.23 eV in Nb, where our DFT code found no binding. In 58 tests of r²SCAN, PBEsol and RPBE on small cells, these settings gave forces within 0.5% of those at 600 eV with the default cores.", "binding_energy_eV": {"PBEsol": 4.08, "r²SCAN": 4.2, "RPBE": 3.81}, "agreement": "All find attraction. They span 0.39 eV, or 10% of their mean size.", "by_place": {"about": "PBEsol's binding at each unlike place that it relaxed, on the relaxations' mesh, plus the finer meshes' change of the best place's binding. So the other rows can be 0.1 eV off.", "columns": ["x from the core's middle (Å)", "y", "the clean site's volume (% over the crystal's)", "nearest atoms", "binding (eV)"], "rows": [[0.1, 1.9, 5.4, "5 Pt at 2.34–2.59 Å", 4.08], [2.4, 1.9, 4.7, "4 Pt at 2.32–2.47 Å", 3.92], [-4.6, 1.9, 3.8, "5 Pt at 2.36–2.49 Å", 3.43]]}, "structures_in_PBEsol": {"about": "Of the main states. Atoms are given in Å from the guest, with z along the line, and at the core y normal to {111}. The crystal's nearest neighbours are 2.77 Å apart. An interstitial's clean site is the six nearest atoms of the clean cell. A Löwdin charge depends on its basis, and suits only a comparison of the two places.", "clean_core": {"atoms_unlike_the_crystal's_by_common_neighbour_analysis_in_2.77_ang_of_line": {"hcp": 4, "other": 3}}, "at_the_core": {"ang_from_the_core's_middle": 1.9, "side": "away from the extra half-plane (stretched)", "clean_site's_Voronoi_volume_percent_over_the_crystal's": 5.4, "nearest_atoms": "5 Pt at 2.34–2.59 Å", "host_atoms_that_moved_over_0.3_bonds": 3, "Lowdin_charge_e": 0.0, "moment_added_to_the_cell_muB": 0.0, "atoms": ["Cl 0.00 0.00 0.00", "Pt -0.09 2.34 -0.01", "Pt -2.41 -0.06 -0.15", "Pt 0.22 -2.42 -0.35", "Pt 1.47 -0.06 1.98", "Pt 1.25 0.12 -2.26", "Pt -2.06 -2.38 1.13", "Pt 0.21 -2.37 2.42", "Pt 2.52 2.19 -1.05", "Pt 2.50 -2.30 0.91", "Pt -2.05 -2.36 -1.64", "Pt -0.05 2.23 2.73", "Pt -0.31 2.17 -2.80", "Pt -2.47 -0.05 2.59", "Pt -2.64 2.25 1.28", "Pt 3.72 0.09 0.55", "Pt -2.41 -0.02 -2.89", "Pt 2.50 -2.26 -1.83", "Pt -2.76 2.24 -1.47", "Pt 2.60 2.28 1.72", "Pt 0.24 -2.33 -3.08", "Pt -0.25 -0.09 3.93"]}, "in_the_perfect_crystal": {"nearest_atoms": "4 Pt at 2.13 Å", "host_atoms_that_moved_over_0.3_bonds": 0, "Lowdin_charge_e": 0.34, "moment_added_to_the_cell_muB": 0.0, "atoms": ["Cl 0.00 0.00 0.00", "Pt -0.07 -2.13 0.01", "Pt 1.98 0.78 0.00", "Pt -1.11 0.80 -1.63", "Pt -1.12 0.80 1.63", "Pt 2.36 -1.67 -1.38", "Pt 2.36 -1.67 1.39", "Pt -0.06 -1.67 -2.77", "Pt 1.55 0.62 -2.77", "Pt -0.06 -1.67 2.77", "Pt 1.55 0.62 2.78", "Pt -2.46 -1.66 1.39", "Pt -2.46 -1.67 -1.40", "Pt 0.75 2.88 1.39", "Pt 0.75 2.88 -1.39", "Pt -3.33 0.62 0.00", "Pt -1.70 2.94 0.00"]}}, "run_times": ["PBEsol relaxation of the host alone in the dipole's cell, with a search for lower electronic states, in our DFT code (630 atoms): 167 s on one H200.", "a search of a defect's sites and shapes, with the learned potential PET-MAD, 2 runs (243 to 630 atoms): 265 to 483 s each on 16 vCPUs (AMD EPYC, Intel Xeon).", "PBEsol relaxation of the defect in the dipole's cell, with a search for lower electronic states, in our DFT code, 3 runs (631 atoms): 167 to 240 s each on one H100.", "PBEsol relaxation of the host after the guest has left, in the dipole's cell, with a search for lower electronic states, in our DFT code (630 atoms): 184 s on one H100.", "PBEsol single point of the host alone in the dipole's cell, on a finer mesh, in our DFT code (630 atoms): 90 s on one H200.", "PBEsol single point of the defect in the dipole's cell, on a finer mesh, in our DFT code (631 atoms): 166 s on one H100.", "r²SCAN single point of the defect in the dipole's cell, with a search for lower electronic states, in our DFT code (631 atoms): 275 s on one H100.", "r²SCAN single point of the host alone in the dipole's cell, with a search for lower electronic states, in our DFT code (630 atoms): 267 s on one H100.", "RPBE single point of the defect in the dipole's cell, with a search for lower electronic states, in our DFT code (631 atoms): 142 s on one H100.", "RPBE single point of the host alone in the dipole's cell, with a search for lower electronic states, in our DFT code (630 atoms): 136 s on one H100.", "PBEsol relaxation of the host alone in the perfect supercell, with a search for lower electronic states, in our DFT code (243 atoms): 576 s on 16 vCPUs (AMD EPYC).", "PBEsol relaxation of the defect in the perfect supercell, with a search for lower electronic states, in our DFT code, 2 runs (244 atoms): 27 s each on one H100.", "PBEsol single point of the host alone in the perfect supercell, on a finer mesh, in our DFT code (243 atoms): 25 s on one H200.", "PBEsol single point of the defect in the perfect supercell, on a finer mesh, in our DFT code (244 atoms): 26 s on one H100.", "r²SCAN single point of the defect in the perfect supercell, with a search for lower electronic states, in our DFT code (244 atoms): 40 s on one H100.", "r²SCAN single point of the host alone in the perfect supercell, with a search for lower electronic states, in our DFT code (243 atoms): 1,167 s on 16 vCPUs (AMD EPYC).", "RPBE single point of the defect in the perfect supercell, with a search for lower electronic states, in our DFT code (244 atoms): 23 s on one H100.", "RPBE single point of the host alone in the perfect supercell, with a search for lower electronic states, in our DFT code (243 atoms): 668 s on 16 vCPUs (AMD EPYC)."]}